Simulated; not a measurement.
{"material": "P4/mmm FeNi(101) on R-3c Ga₂O₃(0001)", "family": "metals on semiconductors and insulators", "design": {"substrate": "Ga2O3 R-3c", "film": "FeNi", "fit": 1}, "method": "One abrupt interface between two stoichiometric slabs in vacuum, at 0 K, with the film strained to the substrate. Indices are on the axes of each space group's standard setting. Each crystal was relaxed beforehand in r²SCAN+rVV10 in VASP. The learned potential PET-MAD ranked its faces and endings, and with D3 chose the arrangement, and but for magnetic metals and some other magnets set the film's thinning and inner displacements and each slab's far face, which DFT holds as they are. r²SCAN+rVV10 in our DFT code (PAW, 480 eV, dipole correction) relaxed up to 6 Å on each side of the interface, and the same atoms of each slab alone, for up to three pairs of endings. The values are those of the pair with the highest work of separation less the cost of its two cuts, which is the potential's less what the bare slabs gain in DFT. Band edges are those of the unstrained bulk crystals in HSE06, plus any spin–orbit shift from r²SCAN in VASP, lined up by the atoms' potentials in each slab's middle, and followed to the interface along any field there.", "check_against_measurements": {"summary": "The barriers were compared with published measurements on 249 pairs, whatever face was measured and with a pair's two barriers related by its measured gap, and were 0.45 eV off for electrons and 0.53 for holes (root mean square), with the largest misses on wide gaps. Their differences between two substrates under one metal beat predicting none, though for electrons only narrowly without the gaps of over 5 eV, but those between two metals on one substrate didn't: they were 0.44 eV off against 0.38, though 70% of those measured at 0.2 eV or more had the right sign. The works were compared with those of 62 pairs, mostly from liquid drops on ceramics or glass and then raised by 28% (the median by which the solid metals' calculated surface energies exceed their liquids' measured surface tensions), and were 0.76 J/m² too high on average, most of all on nitrides, SiC and diamond, and their differences were worse than predicting none (1.04 against 0.54 J/m²). The dipole is unchecked. Where two metals' barriers were calculated to differ by 0.65 eV or more, the measured difference was typically a third of that, so a ranking of metals is the calculation's, and may not hold in real contacts. The 25 electron barriers that were calculated at 0.6 eV or less, with 1.5 eV or more for holes, were 0.5 eV too low on average. About a fifth of the library was added after this comparison: most of its magnets, ordered alloys and semimetals, every crystal of over 24 atoms, and those with Pr, Nd or a noble gas. Eleven electron barriers with those metals, seven of them Cr's, were then 0.77 eV off, or 0.43 without Cr on BN, which was 2.2 eV too low. Three more were stopped unfinished.", "properties": {"electron barrier": {"bar": "missed, with an error in a change of substrate of 0.63 eV, against a bar of 0.40 and 1.31 for predicting no change", "least_change_taken_as_resolved": "0.65 eV"}, "hole barrier": {"bar": "missed, with an error in a change of substrate of 0.80 eV, against a bar of 0.40 and 1.71 for predicting no change", "least_change_taken_as_resolved": "0.8 eV"}}, "failed": {"a barrier's change between two metals on one substrate": "an error of 0.44 eV, against a bar of 0.40 and 0.38 for predicting no change", "work of separation": "an error in a change of 1.04 J/m², against a bar of 0.45 and 0.54 for predicting no change"}}, "known_limit": "Against measurements of liquid metals on crystals with a gap, this method's works of separation did worse than predicting no change. They are those of ideal, clean faces, and can be many times the measured ones, above all on diamond, SiC and nitrides. Our DFT code often warns that a k-mesh, which is shifted off Γ, lacks the crystal's symmetry. For 107 bulk crystals with that warning, the HSE06 gaps were within 0.1 eV of VASP's. Its effect on the slabs is untested.", "warnings": ["r²SCAN often makes a magnetic metal's moments too large, as it may FeNi's.", "Nothing tests whether the two crystals would react, or whether this interface could be grown. Other faces, endings or oxygen contents can give very different values."], "substrate": {"formula": "Ga2O3", "space_group": "R-3c", "lattice_lengths_A": [4.985, 4.985, 13.421], "face": "(0001)", "cells_in_the_ending": 1, "outer_planes_before_relaxing": "Ga, O₃ at 0.8 Å, Ga at 1.6 Å, Ga at 2.2 Å", "hse06_gap_eV": 4.63, "r2scan_rvv10_gap_without_spin_orbit_coupling_eV": 3.53, "spin_orbit_coupling_included": true, "bare_ionisation_energy_eV": 7.95, "bare_electron_affinity_eV": 3.31}, "film": {"formula": "FeNi", "space_group": "P4/mmm", "lattice_lengths_A": [2.498, 2.498, 3.536], "face": "(101)", "cells_in_the_ending": 1, "outer_planes_before_relaxing": "FeNi, FeNi at 2.0 Å", "note": "The lattice lengths are the unstrained crystal's, and the bare levels the strained film's.", "bare_work_function_eV": 5.03}, "fit": "2 cells of FeNi(101) on 1 of Ga₂O₃(0001), with [1-1-1] along [1-210], in 21.5 Å² and 64 atoms; the film is strained by −0.2% and −0.3% in the plane and +0.3% along its normal", "values": {"electron_barrier_eV": 1.25, "hole_barrier_eV": 3.38, "work_of_separation_J_per_m2": 1.99, "shortest_distance_across_A": 2.12, "interface_dipole_eV": 0.46}, "standard_errors": {}, "definitions": {"electron_barrier_eV": "The substrate's conduction edge less the Fermi level.", "hole_barrier_eV": "The Fermi level less the substrate's valence edge.", "work_of_separation_J_per_m2": "The energy to part the interface into two relaxed slabs, with the film still strained.", "shortest_distance_across_A": "The shortest distance between an atom of the substrate and one of the film.", "interface_dipole_eV": "How far joining raises the film's levels against the substrate's, from where a common vacuum level puts them."}, "search": ["the learned potential PET-MAD, with D3's dispersion, relaxed 32 placings, and has a work of separation of 1.82 J/m² for this one", "Ga₂O₃ ends, before relaxing and in one cell of its face, in Ga, O₃ at 0.8 Å, Ga at 1.6 Å, Ga at 2.2 Å", "FeNi ends, before relaxing and in one cell of its face, in FeNi, FeNi at 2.0 Å", "FeNi's (101) is (111) on the fcc-like axes that are often used for it", "the potential has no spin, and was given Cr in place of Fe", "in the search, magnetic FeNi kept its bulk's structure throughout"], "other_endings": [], "bonding": "shortest distance across 2.12 Å (Fe–O, the film's atom first); contacts within 1.17 times their covalent radii and 0.7 Å of both atoms' shortest: Fe–O 9.3 per nm² at 2.12–2.25 Å, Ni–Ga 4.6 per nm² at 2.26 Å, Fe–Ga 4.6 per nm² at 2.81 Å", "magnetism": ["bulk FeNi is ferromagnetic, with 2.9 µB on Fe and 0.7 µB on Ni and 3.5 µB for each formula unit, which came lowest from 10 collinear starts in VASP's r²SCAN before it was relaxed, by 135 meV for each magnetic atom; longer and non-collinear orders weren't tried, and the real crystal's may differ", "in our DFT code's spheres, which differ from VASP's, its magnetic atoms nearest the interface have 3.1 µB on Fe and 0.6 to 0.8 µB on Ni, against 3.1 µB on Fe and 0.8 µB on Ni at the bare face; inside the slab they have 2.9 µB on Fe and 0.7 to 0.8 µB on Ni", "with spins started as in the bulk, the joined cell has 43.2 µB, and its parts 43.1"], "moments_of_the_structures_atoms_bohr_magnetons": [-0.0, -0.0, -0.0, -0.0, 0.0, 0.0, 0.0, 0.0, 0.0, 0.0, 0.0, 0.0, 0.0, 0.0, 0.0, 0.0, 0.0, 0.0, 0.0, 0.0, 0.0, 0.0, 0.0, 0.0, 0.0, 0.0, 0.0, 0.0, 0.0, 0.0, 0.0, 0.0, 0.0, 0.0, 0.0, 0.0, 0.03, -0.01, 0.03, -0.01, 3.1, 0.79, 2.95, 0.79, 2.91, 0.74, 2.91, 0.83, 2.92, 0.82, 3.14, 0.82, 3.1, 0.78, 2.95, 0.78, 2.9, 0.77, 2.92, 0.78, 2.95, 0.79, 3.09, 0.64], "structure": {"cell_A": [[4.985, 0.0, 0.0], [-2.493, 4.318, 0.0], [0.0, 0.0, 43.2]], "symbols": "Ga O O O Ga Ga O O O Ga Ga O O O Ga Ga O O O Ga Ga O O O Ga Ga O O O Ga Ga O O O Ga Ga O O O Ga Fe Ni Fe Ni Fe Ni Fe Ni Fe Ni Fe Ni Fe Ni Fe Ni Fe Ni Fe Ni Fe Ni Fe Ni", "substrate_atoms": 40, "positions_from_the_learned_potential_A": [[-0.0, 2.88, 7.33], [1.77, 2.94, 7.47], [1.55, 0.06, 7.47], [4.15, 1.32, 7.47], [2.49, 1.44, 8.36], [4.98, 0.0, 8.71], [3.26, 2.78, 9.71], [0.95, 1.43, 9.71], [3.27, 0.11, 9.71], [-0.0, 2.88, 10.56], [2.49, 1.44, 11.12], [-0.76, 1.57, 11.96], [1.51, 2.88, 11.96], [-0.76, 4.19, 11.96], [2.49, 4.32, 12.78], [-0.0, 2.88, 13.37], [0.76, 1.31, 14.19], [0.98, 4.32, 14.19], [3.25, 3.01, 14.19], [2.49, 1.44, 15.02], [2.49, 4.32, 15.61], [1.74, 0.13, 16.43], [4.01, 1.44, 16.43], [1.74, 2.75, 16.43], [-0.0, 2.88, 17.25], [2.49, 1.44, 17.84], [0.76, 4.19, 18.67], [-1.51, 2.88, 18.68], [0.76, 1.56, 18.7], [2.49, 4.31, 19.48], [0.01, 2.88, 20.07], [1.74, 3.02, 20.92], [-0.91, 4.31, 20.96], [4.21, 1.33, 20.93], [2.51, 1.47, 21.86], [0.02, 0.01, 22.26], [3.2, 2.81, 23.18], [0.99, 1.41, 23.06], [3.44, 0.16, 23.35], [0.02, 2.9, 23.53], [1.24, 1.53, 35.87], [2.49, 3.69, 35.87], [-0.0, 0.81, 33.82], [2.49, 0.81, 33.82], [3.74, 0.09, 31.78], [1.24, 0.09, 31.78], [1.25, 1.53, 29.73], [2.49, 3.69, 29.73], [0.0, 0.81, 27.69], [2.49, 0.81, 27.69], [3.74, 0.09, 25.64], [1.25, 0.09, 25.64], [-0.0, 3.69, 35.87], [3.73, 1.53, 35.87], [-1.25, 2.97, 33.82], [1.24, 2.97, 33.82], [2.49, 2.25, 31.78], [-0.0, 2.25, 31.78], [-0.0, 3.69, 29.73], [3.74, 1.53, 29.73], [-1.25, 2.97, 27.69], [1.25, 2.97, 27.69], [2.5, 2.25, 25.64], [0.0, 2.25, 25.64]], "relaxed_positions_A": [[-0.0, 2.88, 7.33], [1.77, 2.94, 7.47], [1.55, 0.06, 7.47], [4.15, 1.32, 7.47], [2.49, 1.44, 8.36], [4.98, 0.0, 8.71], [3.26, 2.78, 9.71], [0.95, 1.43, 9.71], [3.27, 0.11, 9.71], [-0.0, 2.88, 10.56], [2.49, 1.44, 11.12], [-0.76, 1.57, 11.96], [1.51, 2.88, 11.96], [-0.76, 4.19, 11.96], [2.49, 4.32, 12.78], [0.0, 2.88, 13.37], [0.76, 1.31, 14.19], [0.98, 4.32, 14.19], [3.25, 3.01, 14.19], [2.49, 1.44, 15.02], [2.49, 4.32, 15.61], [1.74, 0.13, 16.43], [4.01, 1.44, 16.43], [1.74, 2.75, 16.43], [0.0, 2.88, 17.25], [2.49, 1.44, 17.84], [0.76, 4.18, 18.65], [-1.51, 2.88, 18.65], [0.76, 1.56, 18.67], [2.49, 4.31, 19.46], [0.0, 2.88, 20.07], [1.75, 3.02, 20.89], [-0.94, 4.32, 20.91], [4.18, 1.34, 20.89], [2.49, 1.46, 21.86], [0.0, 0.03, 22.21], [3.19, 2.85, 23.2], [0.94, 1.43, 23.02], [3.36, 0.17, 23.21], [0.02, 2.89, 23.69], [1.81, 2.17, 35.89], [3.06, 4.33, 35.89], [0.57, 1.45, 33.85], [3.06, 1.45, 33.85], [4.31, 0.74, 31.8], [1.82, 0.74, 31.8], [1.89, 2.21, 29.74], [3.1, 4.34, 29.79], [0.59, 1.42, 27.85], [3.11, 1.47, 27.52], [3.77, 0.4, 25.41], [1.3, 0.43, 25.81], [0.57, 4.33, 35.89], [4.31, 2.17, 35.89], [-0.68, 3.61, 33.85], [1.82, 3.61, 33.85], [3.06, 2.89, 31.8], [0.57, 2.89, 31.8], [0.65, 4.37, 29.73], [4.35, 2.19, 29.77], [-0.67, 3.62, 27.83], [1.85, 3.6, 27.54], [2.59, 2.59, 25.21], [0.06, 2.56, 25.92]], "largest_force_eV_per_A": 0.061}, "run_times": ["structure search with the learned potential PET-MAD and D3 (64 atoms): 224 s on 16 vCPUs (AMD EPYC).", "r²SCAN+rVV10 potentials and edges of a bulk crystal in our DFT code (10 atoms): 5 s on 16 vCPUs (AMD EPYC).", "HSE06 band edges of a bulk crystal in our DFT code (10 atoms): 7 s on 16 vCPUs (AMD EPYC).", "r²SCAN+rVV10 relaxation of a slab in our DFT code, 4 runs (24 to 64 atoms): 74 to 737 s each on 16 vCPUs (AMD EPYC, Intel Xeon).", "r²SCAN+rVV10 single point of a slab in our DFT code, 3 runs (24 to 64 atoms): 31 to 333 s each on 16 vCPUs (AMD EPYC, Intel Xeon)."]}